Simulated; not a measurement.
{"property": "cleavage with guests", "host": "Mo", "host_structure": "bcc", "plane": "(1 0 0)", "guest": "Au on Mo sites", "coverage": "2.52 per nm², which is 1 in 4 of the plane's own cells", "series": ["The cleavage of bcc Mo on (1 0 0), with guests on Mo sites, 1 in 4 cells", "The cleavage of bcc Mo on (1 0 0), with Au on Mo sites"], "definition": "The guests lie in an ordered sheet at the cut. The work of separation is the energy to part the crystal at a cut, per unit area, and so is the sum of the two new faces' energies. The rigid one moves the two sides apart with no atom relaxed, and the traction is its slope with the opening. The relaxed work's change for each guest is the guest's energy on the new face less that in the crystal, which is the segregation energy in Rice and Wang's theory of embrittlement. A negative one weakens the crystal. The number of guests is fixed, as in a fast fracture, and every cell is neutral. The relaxed work takes them from their lowest form in the crystal to their lowest on a face, and the rigid one parts the crystal as it has relaxed around them. The rigid values are those of one cut. The cut one layer further along, or one that leaves the guests on the other half, can be weaker. Other defects of the same atoms in the crystal, such as an interstitial guest beside a vacancy, weren't searched, and may be lower. The z axis is the plane's normal, so a slab's upper face is (1 0 0).", "method": "r²SCAN in VASP 6.6.1 (a patched build), on 40 sites that are 15.8 Å thick, in a cell of 6.30 × 6.30 Å, with about 12.5 Å of vacuum once they're apart. The learned potential PET-MAD ranked the plane's cuts, of which r²SCAN's lowest was taken, and searched the clean faces for a reconstruction in this cell. It then relaxed the guest from the faces' outermost Mo sites, and from each sort of Mo site in the crystal, in 22 relaxations. r²SCAN relaxed the lowest forms, and every value and structure here is DFT's. In the crystal the plane's lattice and the cell's lean were held, and its height relaxed on the coarser mesh, so the traction at no opening isn't quite zero. The guest was given no moment of its own in its relaxations. In the guest's relaxations, the host's own atoms were given moments only on a face whose clean form has some. Proposed forms in which a layer peels off, or a whole dense plane of a clean face slides onto other sites, were left out, since in a metastable crystal they begin another phase. The slab's middle, with 8 of its atoms, was held as in the crystal. The rest was relaxed on 18 k-points, and the energy is on 49 k-points, with Methfessel–Paxton smearing of 0.16 eV and, where its faces differ, a dipole correction. A relaxation had that only if the slab has a gap and its two vacuum levels differ by over 1 eV. The closed cell has the same points in the plane, and its cut was opened by lengthening its third vector, with fewer points along that as it opens, which can move the curve's tail by up to 3% of the work. All values are from plane waves to 600 eV and the PAW datasets Mo_sv_GW and Au_sv_GW. Stresses were corrected for the basis's Pulay stress. Moments, parallel on each face, were tried on any d elements among the atoms that lose bonds. A magnetic state is given if it's over 4 meV lower, so where moments are just setting in, a traction can be too high by a few per cent of the peak. PBEsol, RPBE and r²SCAN+rVV10 repeated the key energies, and the traction at r²SCAN's peak, as single points on its structures, strained to their own lattices, but for r²SCAN+rVV10, which is on r²SCAN's. The other functionals had the starting moments of r²SCAN's magnetic states, and tried no others. Bader's charges are from critic2. Neighbours are listed out to 3.33 Å, or to 1.22 times the nearest one's distance if that is more, and gaps are those on the k-mesh. There is no spin–orbit coupling, zero-point motion or temperature.", "known_errors": "On the cases calculated so far, the main method missed its check against published measurements, most of them taken from abstracts or at second hand: against solutes' measured enthalpies of segregation to elements' surfaces, the sign was right in 63 of 69. The size was off by 85% (0.33 eV) at the median of 30, and typically 1.7 times the measured one, and the order was right in 87% of the pairs whose measurements differ by over 30%. In a few tests, a finer k-mesh, a thicker slab or single points in a second code, our DFT code, moved a guest's change in the relaxed work by about 0.01 eV, or under 1% of its cell's work. A harder search of 9 random cases moved none by over 0.01 eV. Those forms are included, but a face, or a guest on a site, may have a lower one too. The changes in the rigid work and the traction depend far more on the guest's form, and on how it lies to the cut: with N in AlN, two equally low forms give the first as 0.0 and −1.0 eV. ", "doubts": ["Some of these results are doubtful; see the notes after them."], "change_in_the_relaxed_work_eV_per_guest": {"r2SCAN": -2.77, "PBEsol": -2.75, "RPBE": -2.75, "r2SCAN+rVV10": -2.74}, "agreement_on_that_change": "The methods agree on the sign. They span 0.03 eV, or 1% of their mean size.", "change_in_the_relaxed_work_percent": {"r2SCAN": -16.4, "PBEsol": -15.9, "RPBE": -18.3, "r2SCAN+rVV10": -14.8}, "change_in_the_rigid_work_eV_per_guest": {"r2SCAN": -2.89, "PBEsol": -2.7, "RPBE": -2.75, "r2SCAN+rVV10": -2.88}, "change_in_the_peak_traction_percent": {"r2SCAN": -14.3, "PBEsol": -13.2, "RPBE": -15.2, "r2SCAN+rVV10": -13.7}, "agreement_on_the_traction's_change": "The methods agree on the sign. They span 2 percentage points, or 14% of their mean size.", "relaxed_work_of_separation_J_per_m2": {"with_guests": {"r2SCAN": 5.69, "PBEsol": 5.96, "RPBE": 4.86, "r2SCAN+rVV10": 6.38}, "clean": {"r2SCAN": 6.81, "PBEsol": 7.08, "RPBE": 5.96, "r2SCAN+rVV10": 7.48}}, "peak_traction_GPa": {"with_guests": {"r2SCAN": 36.8, "PBEsol": 36.6, "RPBE": 31.5, "r2SCAN+rVV10": 38.5}, "clean": {"r2SCAN": 42.9, "PBEsol": 42.2, "RPBE": 37.1, "r2SCAN+rVV10": 44.6}}, "cut": {"bonds_broken_in_the_cell": "16 Mo–Mo of 2.73 Å, 8 Mo–Mo of 3.15 Å", "outermost_atoms": "4 Mo on both faces", "gap_between_its_atomic_planes_ang": 1.58}, "perfect_crystal_r2SCAN": {"space_group": "Im-3m (229)", "conventional_cell_to_which_the_indices_refer": {"a_ang": 3.151}, "atoms": [{"element": "Mo", "neighbours_ang": "8 Mo at 2.729, 6 Mo at 3.151", "bader_charge_e": 0.0}]}, "guest_in_the_crystal_r2SCAN": {"distance_from_the_cut's_middle_ang": 0.81, "neighbours_ang": "8 Mo at 2.793, 2 Mo at 3.107, 4 Mo at 3.151", "bader_charge_e": -1.14, "expansion_along_the_normal_ang": 0.02, "starts_on_the_coarser_mesh": [{"start": "one of the search's", "ended": "as the one given"}], "structure": {"cell_ang": [[6.303, 0.0, 0.0], [0.0, 6.303, 0.0], [0.0, 0.0, 15.775]], "atoms_ang": ["Mo 1.539 -1.539 0.825", "Mo 3.151 -3.151 2.318", "Mo 4.725 -4.725 3.949", "Mo 6.303 -6.303 5.526", "Mo 7.878 -7.878 7.099", "Mo 9.454 -9.454 8.689", "Mo 11.028 -11.028 10.248", "Mo 12.606 -12.606 11.792", "Mo 14.145 -14.145 13.373", "Mo 1.539 1.539 0.825", "Mo 3.151 0.000 2.380", "Mo 4.725 -1.578 3.949", "Mo 6.303 -3.151 5.528", "Mo 7.878 -4.727 7.099", "Mo 9.454 -6.303 8.670", "Mo 11.028 -7.881 10.248", "Mo 12.606 -9.454 11.818", "Mo 14.145 -11.066 13.373", "Mo 15.757 -12.606 14.986", "Mo 4.764 -1.539 0.825", "Mo 6.303 -3.151 2.380", "Mo 7.881 -4.725 3.949", "Mo 9.454 -6.303 5.528", "Mo 11.030 -7.878 7.099", "Mo 12.606 -9.454 8.670", "Mo 14.183 -11.028 10.248", "Mo 15.757 -12.606 11.818", "Mo 17.369 -14.145 13.373", "Mo 18.908 -15.757 14.986", "Mo 4.764 1.539 0.825", "Mo 6.303 0.000 2.405", "Mo 7.881 -1.578 3.949", "Mo 9.454 -3.151 5.509", "Mo 11.030 -4.727 7.099", "Mo 12.606 -6.303 8.671", "Mo 14.183 -7.881 10.248", "Mo 15.757 -9.454 11.879", "Mo 17.369 -11.066 13.373", "Mo 18.908 -12.606 14.986", "Au 15.757 -15.757 14.986"]}}, "guest_on_a_face_r2SCAN": {"face": "upper", "height_over_the_host's_outermost_atom_ang": 0.25, "neighbours_ang": "4 Mo at 2.771, 4 Mo at 3.161, 1 Mo at 3.207", "bader_charge_e": -0.9, "work_function_eV": {"upper_face": 3.92, "lower_face": 3.97}, "starts_on_the_coarser_mesh": [{"start": "one of the search's", "ended": "as the one given"}], "structure": {"cell_ang": [[6.303, 0.0, 0.0], [0.0, 6.303, 0.0], [0.0, 0.0, 26.7]], "atoms_ang": ["Mo 1.744 -1.404 6.363", "Mo 3.140 -3.163 7.794", "Mo 4.729 -4.725 9.408", "Mo 6.301 -6.305 10.968", "Mo 7.879 -7.879 12.553", "Mo 9.454 -9.454 14.128", "Mo 11.029 -11.030 15.730", "Mo 12.607 -12.605 17.235", "Mo 14.158 -14.154 18.901", "Mo 1.401 1.401 6.363", "Mo 3.160 0.007 7.796", "Mo 4.724 -1.580 9.408", "Mo 6.303 -3.153 10.963", "Mo 7.879 -4.727 12.553", "Mo 9.454 -6.303 14.128", "Mo 11.030 -7.879 15.731", "Mo 12.607 -9.453 17.250", "Mo 14.157 -11.054 18.903", "Mo 15.759 -12.600 20.251", "Mo 4.555 -1.748 6.365", "Mo 6.310 -3.143 7.796", "Mo 7.876 -4.730 9.407", "Mo 9.453 -6.303 10.963", "Mo 11.030 -7.879 12.553", "Mo 12.606 -9.454 14.128", "Mo 14.185 -11.026 15.731", "Mo 15.759 -12.605 17.250", "Mo 17.359 -14.155 18.903", "Mo 18.914 -15.755 20.251", "Mo 4.899 1.743 6.363", "Mo 6.294 -0.009 7.802", "Mo 7.881 -1.574 9.408", "Mo 9.453 -3.153 10.955", "Mo 11.030 -4.727 12.553", "Mo 12.606 -6.303 14.128", "Mo 14.182 -7.880 15.730", "Mo 15.758 -9.454 17.293", "Mo 17.361 -11.053 18.901", "Mo 18.903 -12.611 20.230", "Au 15.759 -15.755 20.500"]}}, "clean_slab_r2SCAN": {"work_function_eV": 3.97, "largest_move_from_the_crystal's_sites_ang": 0.27, "gain_over_the_plane's_own_cell_by_reconstructing_J_per_m2": 0.15}, "rigid_opening_with_guests_r2SCAN": {"columns": ["opening_ang", "energy_J_per_m2", "traction_GPa", "largest_moment_muB"], "rows": ["0 | 0.0 | 0.04 | –", "0.25 | 0.347 | 25.2 | –", "0.45 | 0.954 | 34.3 | –", "0.65 | 1.675 | 36.8 | –", "0.9 | 2.571 | 34.3 | –", "1.4 | 4.055 | 24.7 | –", "2.2 | 5.401 | 11.0 | 0.9", "apart | 6.407 | – | 1.05"]}, "rigid_opening_clean_r2SCAN": {"columns": ["opening_ang", "energy_J_per_m2", "traction_GPa", "largest_moment_muB"], "rows": ["0 | 0.0 | -0.46 | –", "0.25 | 0.418 | 31.0 | –", "0.45 | 1.153 | 40.9 | –", "0.65 | 2.0 | 42.9 | –", "0.9 | 3.052 | 40.6 | –", "1.4 | 4.792 | 29.3 | –", "2.2 | 6.391 | 12.4 | 0.62", "apart | 7.573 | – | 0.74"]}, "notes_on_the_results": {"doubts": ["From either of two starts, a single point for PBEsol's value kept under half the moments of the state that it repeats, so it may be another magnetic state's.", "From either of two starts, a single point for RPBE's value kept under half the moments of the state that it repeats, so it may be another magnetic state's.", "r²SCAN gave the host's atoms at the faces moments of up to 1.05 μB, though the crystal isn't a magnet. It tends to overstate metals' magnetism."]}, "run_times": ["r²SCAN relaxation of the crystal, in VASP (1 atoms): 178 s on 16 vCPUs (AMD EPYC).", "a search of cuts and their faces on the learned potential PET-MAD (10 atoms): 68 s on 16 vCPUs (Intel Xeon).", "r²SCAN relaxation of a slab, in VASP (10 atoms): 504 s on 16 vCPUs (AMD EPYC).", "r²SCAN trial of moments, in VASP (10 atoms): 2,384 s on 16 vCPUs (AMD EPYC).", "r²SCAN relaxation of a slab, from a shake, in VASP (10 atoms): 1,091 s on 16 vCPUs (AMD EPYC).", "a search of faces in a wider cell on the learned potential PET-MAD (40 atoms): 252 s on 16 vCPUs (Intel Xeon).", "r²SCAN relaxation of a slab, in VASP, 3 runs (40 atoms): 1,081 to 3,811 s each on 32 vCPUs (AMD EPYC).", "r²SCAN trial of moments, in VASP (40 atoms): 6,161 s on 32 vCPUs (AMD EPYC).", "r²SCAN relaxation of a slab, from a shake, in VASP (40 atoms): 6,433 s on 32 vCPUs (AMD EPYC).", "a search of a guest's sites on the learned potential PET-MAD (40 atoms): 98 s on 16 vCPUs (AMD EPYC).", "r²SCAN single point of the closed cell, in VASP, 3 runs (40 atoms): 1,000 to 1,833 s each on 32 vCPUs (AMD EPYC).", "r²SCAN single point of a slab, in VASP, 4 runs (40 atoms): 3,921 to 10,343 s each on 32 vCPUs (AMD EPYC, Intel Xeon).", "r²SCAN single point of a partly opened cut, in VASP, 12 runs (40 atoms): 1,356 to 35,397 s each on 32 vCPUs (AMD EPYC, Intel Xeon).", "PBEsol relaxation of the crystal, in VASP (1 atoms): 78 s on 16 vCPUs (AMD EPYC).", "PBEsol single point of the closed cell, in VASP, 2 runs (40 atoms): 855 to 1,020 s each on 32 vCPUs (AMD EPYC, Intel Xeon).", "PBEsol single point of a slab, in VASP, 6 runs (40 atoms): 1,994 to 5,045 s each on 32 vCPUs (AMD EPYC).", "PBEsol single point of a partly opened cut, in VASP, 2 runs (40 atoms): 907 to 1,252 s each on 32 vCPUs (AMD EPYC, Intel Xeon).", "RPBE relaxation of the crystal, in VASP (1 atoms): 36 s on 16 vCPUs (AMD EPYC).", "RPBE single point of the closed cell, in VASP, 2 runs (40 atoms): 942 to 1,204 s each on 32 vCPUs (AMD EPYC, Intel Xeon).", "RPBE single point of a slab, in VASP, 6 runs (40 atoms): 1,734 to 5,552 s each on 32 vCPUs (AMD EPYC, Intel Xeon).", "RPBE single point of a partly opened cut, in VASP, 2 runs (40 atoms): 847 to 1,386 s each on 32 vCPUs (AMD EPYC, Intel Xeon).", "r²SCAN+rVV10 single point of the closed cell, in VASP, 2 runs (40 atoms): 1,224 to 1,448 s each on 32 vCPUs (AMD EPYC).", "r²SCAN+rVV10 single point of a slab, in VASP, 4 runs (40 atoms): 1,966 to 5,358 s each on 32 vCPUs (AMD EPYC).", "r²SCAN+rVV10 single point of a partly opened cut, in VASP, 2 runs (40 atoms): 1,623 to 3,890 s each on 32 vCPUs (AMD EPYC, Intel Xeon).", "r²SCAN relaxation of the crystal with its guest, in VASP (40 atoms): 3,147 s on 32 vCPUs (AMD EPYC)."]}